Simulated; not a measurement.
{"material": "I-42m V₃S(101) on P2/c ScNbO₄(010)", "family": "metals on semiconductors and insulators", "design": {"substrate": "ScNbO4", "film": "V3S", "fit": 1}, "method": "One abrupt interface between two stoichiometric slabs in vacuum, at 0 K, with the film strained to the substrate. Indices are on the axes of each space group's standard setting. Each crystal was relaxed beforehand in r²SCAN+rVV10 in VASP. The learned potential PET-MAD ranked its faces and endings, and with D3 chose the arrangement, and but for magnetic metals and some other magnets set the film's thinning and inner displacements and each slab's far face, which DFT holds as they are. r²SCAN+rVV10 in our DFT code (PAW, 480 eV, dipole correction) relaxed up to 6 Å on each side of the interface, and the same atoms of each slab alone, for up to three pairs of endings. The values are those of the pair with the highest work of separation less the cost of its two cuts, which is the potential's less what the bare slabs gain in DFT. Band edges are those of the unstrained bulk crystals in HSE06, plus any spin–orbit shift from r²SCAN in VASP, lined up by the atoms' potentials in each slab's middle, and followed to the interface along any field there.", "check_against_measurements": {"summary": "The barriers were compared with published measurements on 249 pairs, whatever face was measured and with a pair's two barriers related by its measured gap, and were 0.45 eV off for electrons and 0.53 for holes (root mean square), with the largest misses on wide gaps. Their differences between two substrates under one metal beat predicting none, though for electrons only narrowly without the gaps of over 5 eV, but those between two metals on one substrate didn't: they were 0.44 eV off against 0.38, though 70% of those measured at 0.2 eV or more had the right sign. The works were compared with those of 62 pairs, mostly from liquid drops on ceramics or glass and then raised by 28% (the median by which the solid metals' calculated surface energies exceed their liquids' measured surface tensions), and were 0.76 J/m² too high on average, most of all on nitrides, SiC and diamond, and their differences were worse than predicting none (1.04 against 0.54 J/m²). The dipole is unchecked. Where two metals' barriers were calculated to differ by 0.65 eV or more, the measured difference was typically a third of that, so a ranking of metals is the calculation's, and may not hold in real contacts. The 25 electron barriers that were calculated at 0.6 eV or less, with 1.5 eV or more for holes, were 0.5 eV too low on average. About a fifth of the library was added after this comparison: most of its magnets, ordered alloys and semimetals, every crystal of over 24 atoms, and those with Pr, Nd or a noble gas. Eleven electron barriers with those metals, seven of them Cr's, were then 0.77 eV off, or 0.43 without Cr on BN, which was 2.2 eV too low. Three more were stopped unfinished.", "properties": {"electron barrier": {"bar": "missed, with an error in a change of substrate of 0.63 eV, against a bar of 0.40 and 1.31 for predicting no change", "least_change_taken_as_resolved": "0.65 eV"}, "hole barrier": {"bar": "missed, with an error in a change of substrate of 0.80 eV, against a bar of 0.40 and 1.71 for predicting no change", "least_change_taken_as_resolved": "0.8 eV"}}, "failed": {"a barrier's change between two metals on one substrate": "an error of 0.44 eV, against a bar of 0.40 and 0.38 for predicting no change", "work of separation": "an error in a change of 1.04 J/m², against a bar of 0.45 and 0.54 for predicting no change"}}, "known_limit": "Against measurements of liquid metals on crystals with a gap, this method's works of separation did worse than predicting no change. They are those of ideal, clean faces, and can be many times the measured ones, above all on diamond, SiC and nitrides.", "warnings": ["Nothing tests how far the two crystals would react in time, or whether this interface could be grown. Other faces, endings or oxygen contents can give very different values."], "substrate": {"formula": "ScNbO4", "space_group": "P2/c", "lattice_lengths_A": [4.818, 5.673, 5.089], "face": "(010)", "cells_in_the_ending": 1, "outer_planes_before_relaxing": "O₂, Sc at 0.4 Å, Nb at 1.2 Å, O₂ at 1.6 Å", "on_the_relaxed_bare_face": "each element's outermost atom lies at a depth of 0.0 Å for O, 0.6 Å for Sc and 1.1 Å for Nb", "hse06_gap_eV": 5.14, "r2scan_rvv10_gap_without_spin_orbit_coupling_eV": 4.0, "spin_orbit_coupling_included": true, "bare_ionisation_energy_eV": 8.06, "bare_electron_affinity_eV": 2.92}, "film": {"formula": "V3S", "space_group": "I-42m", "lattice_lengths_A": [9.382, 9.382, 4.521], "face": "(101)", "cells_in_the_ending": 1, "outer_planes_before_relaxing": "V₂, VS₂ at 0.6 Å, V at 0.9 Å, V₂ at 1.3 Å", "on_the_relaxed_bare_face": "each element's outermost atom lies at a depth of 0.0 Å for V and 0.2 Å for S", "note": "The lattice lengths are the unstrained crystal's, and the bare levels the strained film's.", "bare_work_function_eV": 3.93}, "fit": "1 cell of V₃S(101) on 2 of ScNbO₄(010), with [11-1] along [101], in 49.0 Å² and 144 atoms; the film is strained by +2.9% and −2.5% in the plane and +0.1% along its normal", "values": {"electron_barrier_eV": 0.72, "hole_barrier_eV": 4.42, "work_of_separation_J_per_m2": 2.0, "shortest_distance_across_A": 1.86, "interface_dipole_eV": 0.29}, "standard_errors": {}, "definitions": {"electron_barrier_eV": "The substrate's conduction edge less the Fermi level.", "hole_barrier_eV": "The Fermi level less the substrate's valence edge.", "work_of_separation_J_per_m2": "The energy to part the interface into two relaxed slabs, with the film still strained.", "shortest_distance_across_A": "The shortest distance between an atom of the substrate and one of the film.", "interface_dipole_eV": "How far joining raises the film's levels against the substrate's, from where a common vacuum level puts them."}, "search": ["the learned potential PET-MAD, with D3's dispersion, relaxed 32 placings of 2 pairs of endings, and has a work of separation of 2.30 J/m² for this one", "ScNbO₄ ends, before relaxing and in one cell of its face, in O₂, Sc at 0.4 Å, Nb at 1.2 Å, O₂ at 1.6 Å", "V₃S ends, before relaxing and in one cell of its face, in V₂, VS₂ at 0.6 Å, V at 0.9 Å, V₂ at 1.3 Å"], "other_endings": ["in the same DFT with V₃S ending in VS, V₃ at 0.8 Å, V at 1.1 Å, VS at 1.6 Å, which ranks 0.52 J/m² behind: electron barrier 1.01 eV, hole barrier 4.12 eV, dipole +0.16 eV and work of separation 1.44 J/m², with a bare work function of 4.10 eV for V₃S and V–O nearest across (its joined cell's furthest atom, of V, moved 0.89 Å; less sure, for a rearranged bare slab)"], "bonding": "shortest distance across 1.86 Å (V–O, the film's atom first); contacts within 1.17 times their covalent radii and 0.7 Å of both atoms' shortest: V–O 12.2 per nm² at 1.86–2.32 Å, S–Sc 4.1 per nm² at 2.92–3.07 Å, V–Sc 2.0 per nm² at 3.73 Å", "structure": {"cell_A": [[-4.716, 5.088, 0.0], [-4.919, -5.088, 0.0], [0.0, 0.0, 48.0]], "symbols": "O O Sc Nb O O O O Nb Sc O O O O Sc Nb O O O O Nb Sc O O O O Sc Nb O O O O Nb Sc O O O O Sc Nb O O O O Nb Sc O O O O Sc Nb O O O O Nb Sc O O O O Sc Nb O O O O Nb Sc O O O O Sc Nb O O O O Nb Sc O O O O Sc Nb O O O O Nb Sc O O S V V V V V V S V V V S S V V V S V V V V V V S V V V S S V V V S V V V V V V S V V V S S V V V", "substrate_atoms": 96, "positions_from_the_learned_potential_A": [[-8.39, -0.25, 6.89], [-6.12, -2.28, 6.89], [-4.8, 1.28, 7.55], [-7.26, -1.26, 7.95], [-3.46, 2.3, 8.53], [-1.32, 0.25, 8.53], [-6.19, -2.28, 9.67], [-8.31, -0.26, 9.67], [-2.38, 1.28, 10.17], [-4.84, -1.27, 10.86], [-1.13, 0.46, 11.3], [-3.64, 2.09, 11.3], [-8.51, -0.47, 12.55], [-6.0, -2.07, 12.55], [-4.79, 1.27, 12.95], [-7.25, -1.27, 13.7], [-3.42, 2.23, 14.15], [-1.35, 0.31, 14.15], [-6.22, -2.23, 15.34], [-8.29, -0.31, 15.34], [-2.38, 1.27, 15.79], [-4.84, -1.27, 16.55], [-1.13, 0.47, 16.94], [-3.64, 2.07, 16.94], [-8.51, -0.47, 18.23], [-6.0, -2.07, 18.23], [-4.79, 1.27, 18.62], [-7.25, -1.27, 19.38], [-3.42, 2.23, 19.82], [-1.35, 0.31, 19.82], [-6.22, -2.23, 21.02], [-8.29, -0.31, 21.02], [-2.38, 1.27, 21.46], [-4.84, -1.27, 22.22], [-1.13, 0.47, 22.61], [-3.64, 2.07, 22.61], [-8.55, -0.45, 23.88], [-6.01, -2.07, 23.88], [-4.78, 1.24, 24.24], [-7.32, -1.3, 24.98], [-3.44, 2.21, 25.49], [-1.25, 0.28, 25.57], [-6.25, -2.33, 26.57], [-8.3, -0.34, 26.68], [-2.34, 1.26, 27.18], [-4.64, -1.56, 27.37], [-1.07, 0.5, 28.54], [-3.67, 2.16, 28.17], [-3.58, -0.25, 6.89], [-6.02, 2.81, 6.89], [-4.9, -3.81, 7.55], [-2.44, -1.26, 7.95], [-3.56, -2.78, 8.53], [-6.14, 0.25, 8.53], [-6.09, 2.81, 9.67], [-3.5, -0.26, 9.67], [-7.2, 1.28, 10.17], [-4.74, 3.82, 10.86], [-5.95, 0.46, 11.3], [-3.74, -3.0, 11.3], [-3.69, -0.47, 12.55], [-5.9, 3.02, 12.55], [-4.89, -3.82, 12.95], [-2.43, -1.27, 13.7], [-3.52, -2.86, 14.15], [-6.17, 0.31, 14.15], [-6.11, 2.86, 15.34], [-3.47, -0.31, 15.34], [-7.2, 1.27, 15.79], [-4.74, 3.82, 16.55], [-5.95, 0.47, 16.94], [-3.74, -3.02, 16.94], [-3.69, -0.47, 18.23], [-5.9, 3.02, 18.23], [-4.89, -3.82, 18.62], [-2.43, -1.27, 19.38], [-3.52, -2.86, 19.82], [-6.17, 0.31, 19.82], [-6.11, 2.86, 21.02], [-3.47, -0.31, 21.02], [-7.2, 1.27, 21.46], [-4.74, 3.82, 22.22], [-5.95, 0.47, 22.61], [-3.74, -3.02, 22.61], [-3.65, -0.48, 23.9], [-5.88, 2.98, 23.91], [-4.89, -3.78, 24.26], [-2.38, -1.25, 25.02], [-3.62, -2.72, 25.64], [-6.19, 0.29, 25.42], [-6.13, 2.88, 26.73], [-3.37, -0.25, 26.64], [-7.07, 1.17, 27.13], [-4.78, 3.88, 27.8], [-5.82, -0.04, 27.91], [-3.73, -3.03, 28.33], [-5.39, 2.64, 41.11], [-4.8, 0.24, 40.56], [-7.41, 1.54, 40.2], [-2.49, -0.91, 40.19], [-4.31, 4.55, 40.08], [-3.14, 2.24, 39.96], [-4.98, -2.18, 39.65], [-1.3, 0.92, 39.55], [-6.7, -0.52, 38.91], [-5.67, 2.14, 38.77], [-3.93, 0.16, 38.37], [-3.12, -2.05, 38.25], [-3.75, 3.5, 38.1], [-4.25, -4.1, 38.06], [-1.21, -0.61, 37.65], [-1.98, 2.01, 37.54], [-5.76, 0.55, 37.01], [-5.02, -1.67, 36.8], [-7.7, -0.55, 36.32], [-7.24, 2.25, 36.15], [-4.44, 2.3, 36.16], [-3.02, 0.11, 35.96], [-5.1, -4.07, 35.57], [-1.12, -1.12, 35.32], [-6.85, -2.56, 34.84], [-5.77, 0.08, 34.73], [-3.94, -1.82, 34.35], [-7.91, 1.04, 34.24], [-3.81, 1.41, 34.08], [-3.97, 4.03, 33.97], [-5.98, 2.39, 33.62], [-1.97, -0.03, 33.43], [-5.78, -1.5, 33.02], [-5.05, -3.74, 32.69], [-2.75, 2.43, 32.22], [-7.35, 0.17, 32.13], [-4.43, 0.22, 32.17], [-3.19, -2.02, 31.85], [-5.0, 4.01, 31.49], [-5.89, 1.89, 31.42], [-1.82, 0.41, 30.55], [-5.71, -2.02, 30.8], [-4.4, -3.97, 29.94], [-7.9, -1.06, 30.23], [-3.89, -0.56, 29.99], [-4.0, 1.88, 30.09], [-6.08, 0.34, 29.69], [-2.38, -2.45, 29.64]], "relaxed_positions_A": [[-8.39, -0.25, 6.89], [-6.12, -2.28, 6.89], [-4.8, 1.28, 7.55], [-7.26, -1.26, 7.95], [-3.46, 2.3, 8.53], [-1.32, 0.25, 8.53], [-6.19, -2.28, 9.67], [-8.31, -0.26, 9.67], [-2.38, 1.28, 10.17], [-4.84, -1.27, 10.86], [-1.13, 0.46, 11.3], [-3.64, 2.09, 11.3], [-8.51, -0.47, 12.55], [-6.0, -2.07, 12.55], [-4.79, 1.27, 12.95], [-7.25, -1.27, 13.7], [-3.42, 2.23, 14.15], [-1.35, 0.31, 14.15], [-6.22, -2.23, 15.34], [-8.29, -0.31, 15.34], [-2.38, 1.27, 15.79], [-4.84, -1.27, 16.55], [-1.13, 0.47, 16.94], [-3.64, 2.07, 16.94], [-8.51, -0.47, 18.23], [-6.0, -2.07, 18.23], [-4.79, 1.27, 18.62], [-7.25, -1.27, 19.38], [-3.42, 2.23, 19.82], [-1.35, 0.31, 19.82], [-6.22, -2.23, 21.02], [-8.29, -0.31, 21.02], [-2.38, 1.27, 21.46], [-4.84, -1.27, 22.22], [-1.13, 0.47, 22.61], [-3.64, 2.07, 22.61], [-8.54, -0.45, 23.87], [-6.01, -2.07, 23.86], [-4.78, 1.24, 24.28], [-7.32, -1.3, 25.0], [-3.44, 2.21, 25.47], [-1.26, 0.27, 25.54], [-6.23, -2.34, 26.56], [-8.3, -0.35, 26.67], [-2.3, 1.24, 27.21], [-4.67, -1.53, 27.42], [-1.07, 0.44, 28.5], [-3.62, 2.13, 28.18], [-3.58, -0.25, 6.89], [-6.02, 2.81, 6.89], [-4.9, -3.81, 7.55], [-2.44, -1.26, 7.95], [-3.56, -2.78, 8.53], [-6.14, 0.25, 8.53], [-6.09, 2.81, 9.67], [-3.5, -0.26, 9.67], [-7.2, 1.28, 10.17], [-4.74, 3.82, 10.86], [-5.95, 0.46, 11.3], [-3.74, -3.0, 11.3], [-3.69, -0.47, 12.55], [-5.9, 3.02, 12.55], [-4.89, -3.82, 12.95], [-2.43, -1.27, 13.7], [-3.52, -2.86, 14.15], [-6.17, 0.31, 14.15], [-6.11, 2.86, 15.34], [-3.47, -0.31, 15.34], [-7.2, 1.27, 15.79], [-4.74, 3.82, 16.55], [-5.95, 0.47, 16.94], [-3.74, -3.02, 16.94], [-3.69, -0.47, 18.23], [-5.9, 3.02, 18.23], [-4.89, -3.82, 18.62], [-2.43, -1.27, 19.38], [-3.52, -2.86, 19.82], [-6.17, 0.31, 19.82], [-6.11, 2.86, 21.02], [-3.47, -0.31, 21.02], [-7.2, 1.27, 21.46], [-4.74, 3.82, 22.22], [-5.95, 0.47, 22.61], [-3.74, -3.02, 22.61], [-3.66, -0.48, 23.89], [-5.89, 2.98, 23.89], [-4.89, -3.77, 24.31], [-2.39, -1.27, 25.03], [-3.62, -2.73, 25.63], [-6.17, 0.27, 25.43], [-6.11, 2.84, 26.7], [-3.36, -0.28, 26.66], [-7.09, 1.17, 27.17], [-4.75, 3.81, 27.82], [-5.85, -0.03, 27.94], [-3.75, -3.03, 28.34], [-5.38, 2.58, 41.2], [-4.78, 0.18, 40.65], [-7.4, 1.48, 40.29], [-2.48, -0.97, 40.27], [-4.29, 4.49, 40.17], [-3.12, 2.18, 40.05], [-4.97, -2.24, 39.74], [-1.28, 0.86, 39.64], [-6.68, -0.59, 39.0], [-5.66, 2.08, 38.86], [-3.92, 0.1, 38.46], [-3.11, -2.11, 38.33], [-3.73, 3.43, 38.19], [-4.24, -4.16, 38.15], [-1.2, -0.67, 37.73], [-1.96, 1.95, 37.63], [-5.74, 0.49, 37.09], [-5.01, -1.73, 36.89], [-7.68, -0.61, 36.41], [-7.22, 2.19, 36.24], [-4.42, 2.24, 36.25], [-3.0, 0.05, 36.05], [-5.09, -4.13, 35.66], [-1.1, -1.18, 35.41], [-6.83, -2.62, 34.93], [-5.81, 0.04, 34.79], [-3.92, -1.81, 34.37], [-7.91, 1.07, 34.28], [-3.79, 1.3, 34.18], [-3.93, 4.06, 34.03], [-5.91, 2.35, 33.68], [-1.94, -0.07, 33.49], [-5.84, -1.54, 33.12], [-5.05, -3.74, 32.75], [-2.82, 2.4, 32.3], [-7.3, 0.18, 32.17], [-4.46, 0.19, 32.21], [-3.14, -2.03, 31.84], [-4.96, 4.04, 31.53], [-5.87, 1.92, 31.45], [-1.81, 0.47, 30.68], [-5.67, -1.98, 30.87], [-4.37, -3.97, 30.01], [-7.88, -1.08, 30.3], [-3.89, -0.54, 30.05], [-4.0, 1.89, 30.12], [-6.09, 0.36, 29.74], [-2.38, -2.43, 29.65]], "largest_force_eV_per_A": 0.019}, "run_times": ["structure search with the learned potential PET-MAD and D3 (144 atoms): 324 s on 16 vCPUs (AMD EPYC).", "r²SCAN+rVV10 potentials and edges of a bulk crystal in our DFT code (12 atoms): 5 s on 16 vCPUs (AMD EPYC).", "HSE06 band edges of a bulk crystal in our DFT code (12 atoms): 7 s on 16 vCPUs (AMD EPYC).", "r²SCAN+rVV10 relaxation of a slab in our DFT code, 5 runs (48 to 144 atoms): 63 to 808 s each on 16 vCPUs (Intel Xeon).", "r²SCAN+rVV10 single point of a slab in our DFT code, 2 runs (144 atoms): 210 to 322 s each on 60 vCPUs (AMD EPYC, Intel Xeon).", "r²SCAN+rVV10 single point of a slab in our DFT code, 3 runs (48 to 96 atoms): 60 to 142 s each on 16 vCPUs (AMD EPYC, Intel Xeon)."]}